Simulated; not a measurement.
{"material": "P2₁/c Ba₂TiO₄(001) on R-3m NaHoS₂(10-14)", "family": "junctions of semiconductors and insulators", "design": {"substrate": "NaHoS2", "film": "Ba2TiO4", "fit": 1}, "method": "One abrupt interface between two stoichiometric slabs in vacuum, at 0 K, with the film strained to the substrate. Indices are on the axes of each space group's standard setting. Each crystal was relaxed beforehand in r²SCAN+rVV10 in VASP. The learned potential PET-MAD ranked its faces and endings, and with D3 chose the arrangement, and but for magnetic metals and some other magnets set the film's thinning and inner displacements and each slab's far face, which DFT holds as they are. r²SCAN+rVV10 in our DFT code (PAW, 480 eV, dipole correction) relaxed up to 6 Å on each side of the interface, and the same atoms of each slab alone, for up to three pairs of endings. The values are those of the pair with the highest work of separation less the cost of its two cuts, which is the potential's less what the bare slabs gain in DFT. Band edges are those of the unstrained bulk crystals in HSE06, plus any spin–orbit shift from r²SCAN in VASP, lined up by the atoms' potentials in each slab's middle, and followed to the interface along any field there.", "check_against_measurements": {"summary": "The valence offsets were compared with published measurements on 103 pairs, whatever face was measured, and the conduction offsets on 40, many of them derived from measured gaps. They were 0.91 and 0.93 eV off (root mean square). Half of the valence offsets were within 0.38 eV, but 19 missed by over 1 eV, and the worst by 3.9 eV. Sorted afterwards, those with a face that is said to be made neutral by a partly filled plane, or with a warning of a field, did no better than predicting no change, and those with a gap of over 6 eV were about 1.2 eV off. The work and the dipole are unchecked. About a fifth of the library was added after this comparison: most of its magnets, ordered alloys and semimetals, every crystal of over 24 atoms, and those with Pr, Nd or a noble gas.", "properties": {"valence offset": {"bar": "missed, with a mean error in a change of 0.92 eV, against a bar of 0.35 and 1.76 for predicting no change", "least_change_taken_as_resolved": "0.95 eV"}, "conduction offset": {"bar": "missed, with a mean error in a change of 0.70 eV, against a bar of 0.35 and 1.42 for predicting no change", "least_change_taken_as_resolved": "0.95 eV"}}}, "known_limit": "Where our DFT code holds a lanthanide's 4f shell in the core, it uses pslibrary's PAW files with an added f projector. That projector was set by agreement with VASP, so a repeat in VASP isn't wholly independent.", "warnings": ["The 4f electrons of Ho are held in the core, as for a trivalent atom, by pslibrary's PAW files with an added f projector that was set by agreement with VASP.", "Only those faces of Ba₂TiO₄ that have small cells were tried, so it may have one of lower energy.", "Nothing tests how far the two crystals would react in time, or whether this interface could be grown. Other faces, endings or oxygen contents can give very different values."], "substrate": {"formula": "NaHoS2", "space_group": "R-3m", "lattice_lengths_A": [3.932, 3.932, 19.651], "face": "(10-14)", "cells_in_the_ending": 1, "outer_planes_before_relaxing": "NaHoS₂, NaHoS₂ at 2.9 Å", "on_the_relaxed_bare_face": "each element's outermost atom lies at a depth of 0.0 Å for S, 0.1 Å for Na and 0.3 Å for Ho", "hse06_gap_eV": 3.11, "r2scan_rvv10_gap_without_spin_orbit_coupling_eV": 2.61, "spin_orbit_coupling_included": true, "bare_ionisation_energy_eV": 5.77, "bare_electron_affinity_eV": 2.65}, "film": {"formula": "Ba2TiO4", "space_group": "P2_1/c", "lattice_lengths_A": [6.095, 7.654, 11.82], "face": "(001)", "cells_in_the_ending": 1, "outer_planes_before_relaxing": "BaO, O at 0.6 Å, BaTiO₂ at 1.3 Å, BaTiO₂ at 2.9 Å", "on_the_relaxed_bare_face": "each element's outermost atom lies at a depth of 0.0 Å for Ba, 0.4 Å for O and 1.1 Å for Ti", "note": "The lattice lengths are the unstrained crystal's, and the bare levels the strained film's.", "hse06_gap_eV": 5.76, "r2scan_rvv10_gap_without_spin_orbit_coupling_eV": 4.77, "spin_orbit_coupling_included": true, "bare_ionisation_energy_eV": 5.39, "bare_electron_affinity_eV": -0.38}, "fit": "2 cells of Ba₂TiO₄(001) on 3 of NaHoS₂(10-14), with [010] along [20-2-1], in 94.0 Å² and 196 atoms; the film is strained by +4.1% and −3.2% in the plane and +0.0% along its normal", "values": {"valence_offset_eV": -1.68, "conduction_offset_eV": 0.97, "work_of_separation_J_per_m2": 1.0, "shortest_distance_across_A": 2.23, "interface_dipole_eV": -2.06, "alignment": "straddling (type I), with the lower conduction edge in NaHoS₂ and the higher valence edge in NaHoS₂"}, "standard_errors": {}, "definitions": {"valence_offset_eV": "The film's valence edge less the substrate's.", "conduction_offset_eV": "The film's conduction edge less the substrate's.", "work_of_separation_J_per_m2": "The energy to part the interface into two relaxed slabs, with the film still strained.", "shortest_distance_across_A": "The shortest distance between an atom of the substrate and one of the film.", "interface_dipole_eV": "How far joining raises the film's levels against the substrate's, from where a common vacuum level puts them."}, "search": ["the learned potential PET-MAD, with D3's dispersion, relaxed 32 placings, and has a work of separation of 1.04 J/m² for this one", "NaHoS₂ ends, before relaxing and in one cell of its face, in NaHoS₂, NaHoS₂ at 2.9 Å", "Ba₂TiO₄ ends, before relaxing and in one cell of its face, in BaO, O at 0.6 Å, BaTiO₂ at 1.3 Å, BaTiO₂ at 2.9 Å", "the potential has no spin, and was given Y in place of Ho"], "other_endings": [], "bonding": "shortest distance across 2.23 Å (O–Ho, the film's atom first); contacts within 1.17 times their covalent radii and 0.7 Å of both atoms' shortest: O–Ho 4.3 per nm² at 2.23–2.29 Å, Ba–S 6.4 per nm² at 2.97–3.55 Å, Ba–Na 2.1 per nm² at 3.18–3.55 Å", "structure": {"cell_A": [[0.0, 7.97, 0.0], [-11.797, 0.0, 0.0], [0.0, 0.0, 53.76]], "symbols": "S Na Ho S S Na Ho S S Na Ho S S Na Ho S S Na Ho S S Na Ho S S Na Ho S S Na Ho S S Na Ho S S Na Ho S S Na Ho S S Na Ho S S Na Ho S S Na Ho S S Na Ho S S Na Ho S S Na Ho S S Na Ho S S Na Ho S S Na Ho S S Na Ho S Ba O O Ti Ba O O O O Ba Ti O O Ba Ba O O Ti Ba O O O O Ba Ti O O Ba Ba O O Ti Ba O O O O Ba Ti O O Ba Ba O O Ti Ba O O O O Ba Ti O O Ba Ba O O Ti Ba O O O O Ba Ti O O Ba Ba O O Ti Ba O O O O Ba Ti O O Ba Ba O O Ti Ba O O O O Ba Ti O O Ba Ba O O Ti Ba O O O O Ba Ti O O Ba", "substrate_atoms": 84, "positions_from_the_learned_potential_A": [[-5.9, 6.38, 7.34], [-7.86, 4.3, 7.47], [-7.86, 0.18, 7.63], [-5.9, 2.11, 7.55], [-3.93, 0.34, 10.28], [-5.9, 6.21, 10.27], [-5.9, 2.27, 10.28], [-7.87, 4.14, 10.37], [-5.9, 2.31, 13.04], [-7.86, 0.21, 13.12], [-7.86, 4.19, 13.12], [-5.9, 6.08, 13.19], [-3.93, 4.25, 15.84], [-5.9, 2.15, 15.92], [-5.9, 6.13, 15.92], [-7.86, 0.05, 15.99], [-5.9, 6.19, 18.64], [-7.86, 4.09, 18.71], [-7.86, 0.1, 18.71], [-5.9, 1.99, 18.79], [-3.92, 0.14, 21.39], [-5.91, 5.93, 21.47], [-5.86, 2.1, 21.58], [-7.87, 3.93, 21.73], [-5.85, 1.9, 24.32], [-7.71, 7.74, 24.1], [-3.94, 3.76, 25.36], [-5.88, 5.7, 24.89], [-1.96, 6.38, 7.34], [-3.93, 4.3, 7.47], [-3.93, 0.18, 7.63], [-1.97, 2.11, 7.55], [-11.8, 0.34, 10.28], [-1.97, 6.21, 10.27], [-1.97, 2.27, 10.28], [-3.93, 4.14, 10.37], [-1.97, 2.31, 13.04], [-3.93, 0.21, 13.12], [-3.93, 4.19, 13.12], [-1.97, 6.08, 13.19], [-0.0, 4.25, 15.84], [-1.97, 2.15, 15.92], [-1.97, 6.13, 15.92], [-3.93, 0.05, 15.99], [-1.97, 6.19, 18.64], [-3.93, 4.09, 18.71], [-3.93, 0.1, 18.71], [-1.97, 1.99, 18.79], [-0.03, 0.14, 21.43], [-1.96, 5.93, 21.46], [-2.01, 2.11, 21.62], [-3.93, 3.95, 21.72], [-2.02, 1.92, 24.42], [-3.94, 7.28, 23.8], [-11.75, 3.85, 24.65], [-1.98, 5.74, 24.93], [-9.83, 6.38, 7.34], [-11.79, 4.3, 7.47], [-11.8, 0.18, 7.63], [-9.83, 2.11, 7.55], [-7.86, 0.34, 10.28], [-9.83, 6.21, 10.27], [-9.83, 2.27, 10.28], [-0.0, 4.14, 10.37], [-9.83, 2.31, 13.04], [-11.8, 0.21, 13.12], [-11.8, 4.19, 13.12], [-9.83, 6.08, 13.19], [-7.86, 4.25, 15.84], [-9.83, 2.15, 15.92], [-9.83, 6.13, 15.92], [-11.8, 0.05, 15.99], [-9.83, 6.19, 18.64], [-11.8, 4.09, 18.71], [-11.8, 0.1, 18.71], [-9.83, 1.99, 18.79], [-7.84, 0.14, 21.43], [-9.83, 6.01, 21.64], [-9.84, 2.05, 21.5], [-0.0, 3.93, 21.81], [-9.82, 1.92, 24.15], [-0.17, 7.69, 24.07], [-7.88, 3.85, 24.55], [-9.8, 5.84, 24.74], [-11.19, 5.18, 46.42], [-9.68, 7.11, 46.0], [-6.71, 7.44, 45.92], [-8.14, 6.58, 45.29], [-8.0, 2.08, 45.31], [-10.58, 2.74, 45.42], [-7.85, 4.76, 45.45], [-11.14, 5.01, 43.73], [-8.28, 7.26, 43.58], [-11.02, 7.69, 43.74], [-10.87, 3.22, 43.71], [-6.47, 2.32, 43.17], [-9.47, 2.72, 42.66], [-7.74, 4.87, 42.41], [-7.94, 0.87, 41.32], [-6.2, 6.73, 41.25], [-9.25, 6.25, 40.71], [-10.74, 7.08, 40.11], [-10.55, 3.55, 40.06], [-7.28, 3.38, 40.03], [-10.49, 0.91, 39.98], [-7.82, 0.81, 38.52], [-11.03, 6.31, 38.47], [-7.77, 6.14, 38.45], [-7.57, 2.61, 38.39], [-9.07, 3.43, 37.8], [-6.22, 2.97, 37.25], [-10.38, 0.85, 37.18], [-10.58, 4.83, 36.08], [-8.85, 6.95, 36.01], [-6.0, 7.43, 35.47], [-7.49, 6.6, 34.87], [-7.3, 2.15, 34.82], [-9.93, 2.33, 34.79], [-7.23, 4.8, 34.75], [-10.47, 4.89, 33.27], [-7.78, 7.37, 33.23], [-10.42, 7.54, 33.21], [-10.22, 3.1, 33.15], [-5.82, 2.27, 32.56], [-8.87, 2.74, 32.01], [-7.13, 4.85, 31.94], [-7.32, 0.87, 30.81], [-5.6, 6.78, 30.88], [-8.6, 6.17, 30.21], [-10.11, 7.05, 29.74], [-9.9, 3.52, 29.41], [-6.93, 3.18, 29.3], [-9.82, 0.88, 29.52], [-7.24, 0.66, 27.68], [-10.47, 6.36, 28.13], [-7.22, 5.95, 27.79], [-6.86, 2.43, 27.62], [-8.13, 3.4, 26.73], [-5.17, 2.84, 27.1], [-10.01, 0.7, 26.86], [-5.29, 5.18, 46.42], [-3.78, 7.11, 46.0], [-0.81, 7.44, 45.92], [-2.24, 6.58, 45.29], [-2.1, 2.08, 45.31], [-4.68, 2.74, 45.42], [-1.95, 4.76, 45.45], [-5.24, 5.01, 43.73], [-2.38, 7.26, 43.58], [-5.12, 7.69, 43.74], [-4.97, 3.22, 43.71], [-0.57, 2.32, 43.17], [-3.57, 2.72, 42.66], [-1.84, 4.87, 42.41], [-2.04, 0.87, 41.32], [-0.3, 6.73, 41.25], [-3.35, 6.25, 40.71], [-4.84, 7.08, 40.11], [-4.65, 3.55, 40.06], [-1.38, 3.38, 40.03], [-4.59, 0.91, 39.98], [-1.92, 0.81, 38.52], [-5.14, 6.31, 38.47], [-1.87, 6.14, 38.45], [-1.68, 2.61, 38.39], [-3.17, 3.43, 37.8], [-0.32, 2.97, 37.25], [-4.48, 0.85, 37.18], [-4.68, 4.83, 36.08], [-2.95, 6.95, 36.01], [-0.1, 7.43, 35.47], [-1.59, 6.6, 34.87], [-1.4, 2.15, 34.82], [-4.03, 2.33, 34.79], [-1.33, 4.8, 34.75], [-4.57, 4.89, 33.27], [-1.88, 7.37, 33.23], [-4.52, 7.54, 33.21], [-4.32, 3.1, 33.15], [-11.72, 2.27, 32.56], [-2.97, 2.74, 32.01], [-1.23, 4.85, 31.94], [-1.41, 0.89, 30.8], [-11.5, 6.76, 30.84], [-2.71, 6.18, 30.21], [-4.24, 7.01, 29.71], [-4.1, 3.49, 29.45], [-0.82, 3.22, 29.37], [-3.94, 0.82, 29.4], [-1.22, 0.72, 27.8], [-4.64, 6.26, 28.13], [-1.22, 5.94, 27.97], [-1.13, 2.53, 27.7], [-2.63, 3.45, 27.21], [-11.47, 3.11, 26.76], [-4.0, 0.44, 26.74]], "relaxed_positions_A": [[-5.9, 6.38, 7.34], [-7.86, 4.3, 7.47], [-7.86, 0.18, 7.63], [-5.9, 2.11, 7.55], [-3.93, 0.34, 10.28], [-5.9, 6.21, 10.27], [-5.9, 2.27, 10.28], [-7.87, 4.14, 10.37], [-5.9, 2.31, 13.04], [-7.86, 0.21, 13.12], [-7.86, 4.19, 13.12], [-5.9, 6.08, 13.19], [-3.93, 4.25, 15.84], [-5.9, 2.15, 15.92], [-5.9, 6.13, 15.92], [-7.86, 0.05, 15.99], [-5.9, 6.19, 18.64], [-7.86, 4.09, 18.71], [-7.86, 0.1, 18.71], [-5.9, 1.99, 18.79], [-3.93, 0.15, 21.38], [-5.92, 5.92, 21.45], [-5.86, 2.1, 21.57], [-7.87, 3.91, 21.73], [-5.86, 1.9, 24.3], [-7.71, 7.73, 24.08], [-3.94, 3.75, 25.37], [-5.89, 5.68, 24.9], [-1.96, 6.38, 7.34], [-3.93, 4.3, 7.47], [-3.93, 0.18, 7.63], [-1.97, 2.11, 7.55], [-11.8, 0.34, 10.28], [-1.97, 6.21, 10.27], [-1.97, 2.27, 10.28], [-3.93, 4.14, 10.37], [-1.97, 2.31, 13.04], [-3.93, 0.21, 13.12], [-3.93, 4.19, 13.12], [-1.97, 6.08, 13.19], [0.0, 4.25, 15.84], [-1.97, 2.15, 15.92], [-1.97, 6.13, 15.92], [-3.93, 0.05, 15.99], [-1.97, 6.19, 18.64], [-3.93, 4.09, 18.71], [-3.93, 0.1, 18.71], [-1.97, 1.99, 18.79], [-0.03, 0.16, 21.42], [-1.95, 5.92, 21.44], [-2.01, 2.11, 21.61], [-3.93, 3.94, 21.72], [-2.02, 1.92, 24.4], [-3.94, 7.24, 23.77], [-11.74, 3.83, 24.64], [-1.98, 5.73, 24.94], [-9.83, 6.38, 7.34], [-11.79, 4.3, 7.47], [-11.8, 0.18, 7.63], [-9.83, 2.11, 7.55], [-7.86, 0.34, 10.28], [-9.83, 6.21, 10.27], [-9.83, 2.27, 10.28], [-0.0, 4.14, 10.37], [-9.83, 2.31, 13.04], [-11.8, 0.21, 13.12], [-11.8, 4.19, 13.12], [-9.83, 6.08, 13.19], [-7.86, 4.25, 15.84], [-9.83, 2.15, 15.92], [-9.83, 6.13, 15.92], [-11.8, 0.05, 15.99], [-9.83, 6.19, 18.64], [-11.8, 4.09, 18.71], [-11.8, 0.1, 18.71], [-9.83, 1.99, 18.79], [-7.85, 0.15, 21.41], [-9.83, 6.0, 21.64], [-9.84, 2.05, 21.49], [-0.0, 3.91, 21.81], [-9.82, 1.93, 24.14], [-0.18, 7.69, 24.05], [-7.89, 3.84, 24.54], [-9.8, 5.82, 24.72], [-11.19, 5.16, 46.38], [-9.68, 7.09, 45.97], [-6.7, 7.42, 45.88], [-8.14, 6.56, 45.25], [-7.99, 2.05, 45.27], [-10.57, 2.71, 45.38], [-7.85, 4.73, 45.41], [-11.14, 4.99, 43.7], [-8.28, 7.24, 43.54], [-11.02, 7.66, 43.7], [-10.87, 3.19, 43.67], [-6.46, 2.3, 43.13], [-9.46, 2.7, 42.63], [-7.73, 4.85, 42.37], [-7.93, 0.85, 41.29], [-6.19, 6.7, 41.21], [-9.25, 6.23, 40.67], [-10.74, 7.06, 40.08], [-10.54, 3.53, 40.02], [-7.28, 3.36, 40.0], [-10.49, 0.88, 39.95], [-7.82, 0.79, 38.48], [-11.03, 6.29, 38.43], [-7.77, 6.12, 38.41], [-7.57, 2.59, 38.36], [-9.07, 3.41, 37.76], [-6.22, 2.94, 37.21], [-10.38, 0.83, 37.14], [-10.58, 4.81, 36.05], [-8.84, 6.93, 35.97], [-6.0, 7.41, 35.43], [-7.48, 6.58, 34.84], [-7.29, 2.13, 34.78], [-9.93, 2.31, 34.76], [-7.23, 4.78, 34.71], [-10.46, 4.87, 33.24], [-7.78, 7.34, 33.19], [-10.41, 7.51, 33.17], [-10.22, 3.07, 33.11], [-5.82, 2.25, 32.53], [-8.87, 2.72, 31.97], [-7.13, 4.83, 31.9], [-7.32, 0.86, 30.77], [-5.61, 6.75, 30.85], [-8.6, 6.18, 30.2], [-10.11, 7.05, 29.71], [-9.89, 3.53, 29.37], [-6.94, 3.21, 29.28], [-9.84, 0.88, 29.5], [-7.23, 0.67, 27.71], [-10.46, 6.34, 28.11], [-7.21, 5.94, 27.79], [-6.86, 2.45, 27.61], [-8.13, 3.4, 26.71], [-5.17, 2.86, 27.08], [-10.01, 0.69, 26.84], [-5.29, 5.16, 46.38], [-3.78, 7.09, 45.97], [-0.8, 7.42, 45.88], [-2.24, 6.56, 45.25], [-2.09, 2.05, 45.27], [-4.67, 2.71, 45.38], [-1.95, 4.73, 45.41], [-5.24, 4.99, 43.7], [-2.38, 7.24, 43.54], [-5.12, 7.66, 43.7], [-4.97, 3.19, 43.67], [-0.56, 2.3, 43.13], [-3.56, 2.7, 42.63], [-1.83, 4.85, 42.37], [-2.03, 0.85, 41.29], [-0.3, 6.7, 41.21], [-3.35, 6.23, 40.67], [-4.84, 7.06, 40.08], [-4.64, 3.53, 40.02], [-1.38, 3.36, 40.0], [-4.59, 0.88, 39.95], [-1.92, 0.79, 38.48], [-5.13, 6.29, 38.43], [-1.87, 6.12, 38.41], [-1.67, 2.59, 38.36], [-3.17, 3.41, 37.76], [-0.32, 2.94, 37.21], [-4.48, 0.83, 37.14], [-4.68, 4.81, 36.05], [-2.94, 6.93, 35.97], [-0.1, 7.41, 35.43], [-1.59, 6.58, 34.84], [-1.39, 2.13, 34.78], [-4.03, 2.31, 34.76], [-1.33, 4.78, 34.71], [-4.56, 4.87, 33.24], [-1.88, 7.34, 33.19], [-4.51, 7.51, 33.17], [-4.32, 3.07, 33.11], [-11.72, 2.25, 32.53], [-2.97, 2.72, 31.97], [-1.23, 4.83, 31.9], [-1.4, 0.87, 30.76], [-11.51, 6.73, 30.81], [-2.71, 6.19, 30.2], [-4.24, 7.01, 29.69], [-4.1, 3.48, 29.44], [-0.83, 3.25, 29.35], [-3.96, 0.81, 29.39], [-1.2, 0.72, 27.82], [-4.62, 6.24, 28.1], [-1.22, 5.92, 27.98], [-1.12, 2.53, 27.69], [-2.64, 3.42, 27.2], [-11.47, 3.12, 26.74], [-4.0, 0.45, 26.73]], "largest_force_eV_per_A": 0.03}, "run_times": ["structure search with the learned potential PET-MAD and D3 (196 atoms): 292 s on 16 vCPUs (AMD EPYC).", "r²SCAN+rVV10 potentials and edges of a bulk crystal in our DFT code, 2 runs (4 to 28 atoms): 4 to 15 s each on 16 vCPUs (AMD EPYC).", "HSE06 band edges of a bulk crystal in our DFT code (4 atoms): 23 s on 16 vCPUs (Intel Xeon).", "HSE06 band edges of a bulk crystal in our DFT code (28 atoms): 9 s on 60 vCPUs (AMD EPYC).", "r²SCAN+rVV10 relaxation of a slab in our DFT code, 3 runs (84 to 196 atoms): 77 to 352 s each on 16 vCPUs (Intel Xeon).", "r²SCAN+rVV10 single point of a slab in our DFT code, 3 runs (84 to 196 atoms): 50 to 346 s each on 16 vCPUs (Intel Xeon)."]}